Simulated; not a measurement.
{"material": "Pm-3m TbZn(111) on R-3m Ba₃V₂O₈(0001)", "family": "metals on semiconductors and insulators", "design": {"substrate": "Ba3V2O8", "film": "TbZn", "fit": 1}, "method": "One abrupt interface between two stoichiometric slabs in vacuum, at 0 K, with the film strained to the substrate. Indices are on the axes of each space group's standard setting. Each crystal was relaxed beforehand in r²SCAN+rVV10 in VASP. The learned potential PET-MAD ranked its faces and endings, and with D3 chose the arrangement, and but for magnetic metals and some other magnets set the film's thinning and inner displacements and each slab's far face, which DFT holds as they are. r²SCAN+rVV10 in our DFT code (PAW, 480 eV, dipole correction) relaxed up to 6 Å on each side of the interface, and the same atoms of each slab alone, for up to three pairs of endings. The values are those of the pair with the highest work of separation less the cost of its two cuts, which is the potential's less what the bare slabs gain in DFT. Band edges are those of the unstrained bulk crystals in HSE06, plus any spin–orbit shift from r²SCAN in VASP, lined up by the atoms' potentials in each slab's middle, and followed to the interface along any field there.", "check_against_measurements": {"summary": "The barriers were compared with published measurements on 249 pairs, whatever face was measured and with a pair's two barriers related by its measured gap, and were 0.45 eV off for electrons and 0.53 for holes (root mean square), with the largest misses on wide gaps. Their differences between two substrates under one metal beat predicting none, though for electrons only narrowly without the gaps of over 5 eV, but those between two metals on one substrate didn't: they were 0.44 eV off against 0.38, though 70% of those measured at 0.2 eV or more had the right sign. The works were compared with those of 62 pairs, mostly from liquid drops on ceramics or glass and then raised by 28% (the median by which the solid metals' calculated surface energies exceed their liquids' measured surface tensions), and were 0.76 J/m² too high on average, most of all on nitrides, SiC and diamond, and their differences were worse than predicting none (1.04 against 0.54 J/m²). The dipole is unchecked. Where two metals' barriers were calculated to differ by 0.65 eV or more, the measured difference was typically a third of that, so a ranking of metals is the calculation's, and may not hold in real contacts. The 25 electron barriers that were calculated at 0.6 eV or less, with 1.5 eV or more for holes, were 0.5 eV too low on average. About a fifth of the library was added after this comparison: most of its magnets, ordered alloys and semimetals, every crystal of over 24 atoms, and those with Pr, Nd or a noble gas. Eleven electron barriers with those metals, seven of them Cr's, were then 0.77 eV off, or 0.43 without Cr on BN, which was 2.2 eV too low. Three more were stopped unfinished.", "properties": {"electron barrier": {"bar": "missed, with an error in a change of substrate of 0.63 eV, against a bar of 0.40 and 1.31 for predicting no change", "least_change_taken_as_resolved": "0.65 eV"}, "hole barrier": {"bar": "missed, with an error in a change of substrate of 0.80 eV, against a bar of 0.40 and 1.71 for predicting no change", "least_change_taken_as_resolved": "0.8 eV"}}, "failed": {"a barrier's change between two metals on one substrate": "an error of 0.44 eV, against a bar of 0.40 and 0.38 for predicting no change", "work of separation": "an error in a change of 1.04 J/m², against a bar of 0.45 and 0.54 for predicting no change"}}, "known_limit": "Against measurements of liquid metals on crystals with a gap, this method's works of separation did worse than predicting no change. They are those of ideal, clean faces, and can be many times the measured ones, above all on diamond, SiC and nitrides. Where our DFT code holds a lanthanide's 4f shell in the core, it uses pslibrary's PAW files with an added f projector. That projector was set by agreement with VASP, so a repeat in VASP isn't wholly independent. Our DFT code often warns that a k-mesh, which is shifted off Γ, lacks the crystal's symmetry. For 107 bulk crystals with that warning, the HSE06 gaps were within 0.1 eV of VASP's. Its effect on the slabs is untested.", "warnings": ["The 4f electrons of Tb are held in the core, as for a trivalent atom, by pslibrary's PAW files with an added f projector that was set by agreement with VASP.", "Nothing tests how far the two crystals would react in time, or whether this interface could be grown. Other faces, endings or oxygen contents can give very different values."], "caution": "Some of these results are doubtful; see the notes after them.", "substrate": {"formula": "Ba3V2O8", "space_group": "R-3m", "lattice_lengths_A": [5.751, 5.751, 21.286], "face": "(0001)", "cells_in_the_ending": 1, "outer_planes_before_relaxing": "Ba, O₃ at 0.6 Å, V at 1.2 Å, BaO₂ at 2.7 Å", "on_the_relaxed_bare_face": "each element's outermost atom lies at a depth of 0.0 Å for Ba, 0.4 Å for O and 1.0 Å for V", "hse06_gap_eV": 5.34, "r2scan_rvv10_gap_without_spin_orbit_coupling_eV": 4.16, "spin_orbit_coupling_included": true, "bare_ionisation_energy_eV": 5.45, "bare_electron_affinity_eV": 0.11}, "film": {"formula": "TbZn", "space_group": "Pm-3m", "lattice_lengths_A": [3.546, 3.546, 3.546], "face": "(111)", "cells_in_the_ending": 1, "outer_planes_before_relaxing": "Tb, Zn at 1.0 Å, Tb at 2.0 Å", "on_the_relaxed_bare_face": "each element's outermost atom lies at a depth of 0.0 Å for Tb and 0.9 Å for Zn", "note": "The lattice lengths are the unstrained crystal's, and the bare levels the strained film's.", "bare_work_function_eV": 2.55}, "fit": "4 cells of TbZn(111) on 3 of Ba₃V₂O₈(0001), with [1-10] along [10-10], in 85.9 Å² and 165 atoms; the film is strained by −0.7% and −0.7% in the plane and +0.6% along its normal", "values": {"electron_barrier_eV": 0.48, "hole_barrier_eV": 4.86, "work_of_separation_J_per_m2": 1.21, "shortest_distance_across_A": 2.23, "interface_dipole_eV": 1.97}, "standard_errors": {"electron_barrier_eV": 0.2, "hole_barrier_eV": 0.2, "interface_dipole_eV": 0.2}, "definitions": {"electron_barrier_eV": "The substrate's conduction edge less the Fermi level.", "hole_barrier_eV": "The Fermi level less the substrate's valence edge.", "work_of_separation_J_per_m2": "The energy to part the interface into two relaxed slabs, with the film still strained.", "shortest_distance_across_A": "The shortest distance between an atom of the substrate and one of the film.", "interface_dipole_eV": "How far joining raises the film's levels against the substrate's, from where a common vacuum level puts them.", "standard_errors": "Rough allowances for tied endings, a field in a slab, charge in r²SCAN's bands or a semimetal's gap on the k-mesh. They aren't statistical, and leave out the method's own error."}, "search": ["the learned potential PET-MAD, with D3's dispersion, relaxed 32 placings of 2 pairs of endings, and has a work of separation of 1.36 J/m² for this one", "Ba₃V₂O₈ ends, before relaxing and in one cell of its face, in Ba, O₃ at 0.6 Å, V at 1.2 Å, BaO₂ at 2.7 Å", "TbZn ends, before relaxing and in one cell of its face, in Tb, Zn at 1.0 Å, Tb at 2.0 Å", "the potential has no spin, and was given Y in place of Tb"], "other_endings": ["in the same DFT with TbZn ending in Zn, Tb at 1.0 Å, Zn at 2.0 Å, which ranks 0.54 J/m² behind: electron barrier 0.47 eV, hole barrier 4.87 eV, dipole +3.31 eV and work of separation 0.66 J/m², with a bare work function of 3.89 eV for TbZn and Zn–O nearest across (its joined cell's furthest atom, of Zn, moved 0.89 Å; less sure, for charge in r²SCAN's own bands)"], "bonding": "shortest distance across 2.23 Å (Tb–O, the film's atom first); contacts within 1.17 times their covalent radii and 0.7 Å of both atoms' shortest: Tb–O 14.0 per nm² at 2.23–2.50 Å, Tb–V 1.2 per nm² at 2.95 Å, Zn–Ba 3.5 per nm² at 3.53–3.67 Å", "structure": {"cell_A": [[0.0, 9.961, 0.0], [-8.626, -4.98, 0.0], [0.0, 0.0, 46.08]], "symbols": "Ba O O O V O Ba O V O O O Ba Ba O O O V O Ba O V O O O Ba Ba O O O V O Ba O V O O O Ba Ba O O O V O Ba O V O O O Ba Ba O O O V O Ba O V O O O Ba Ba O O O V O Ba O V O O O Ba Ba O O O V O Ba O V O O O Ba Ba O O O V O Ba O V O O O Ba Ba O O O V O Ba O V O O O Ba Zn Tb Zn Tb Zn Tb Zn Tb Zn Tb Zn Tb Zn Tb Zn Tb Zn Tb Zn Tb Zn Tb Zn Tb Zn Tb Zn Tb Zn Tb Zn Tb Zn Tb Zn Tb Zn Tb Zn Tb Zn Tb Zn Tb Zn Tb Zn Tb", "substrate_atoms": 117, "positions_from_the_learned_potential_A": [[-2.87, 4.98, 6.81], [-1.48, 2.44, 7.27], [-4.25, 2.48, 7.27], [-2.9, 0.06, 7.26], [-2.87, 1.66, 7.86], [-5.75, -0.01, 9.28], [-5.75, 3.33, 9.35], [-2.87, 1.64, 9.57], [-0.0, 0.0, 10.99], [-4.27, 4.17, 11.56], [-7.23, 4.17, 11.56], [-5.75, 1.62, 11.56], [-2.88, 1.66, 12.13], [-5.75, 3.32, 13.76], [-4.35, 0.81, 14.34], [-1.4, 0.81, 14.34], [-2.88, 3.36, 14.34], [-0.0, 0.0, 14.92], [-5.75, 3.32, 16.36], [-2.88, 1.66, 16.49], [-2.88, 4.98, 16.62], [-5.75, 3.32, 18.07], [-7.15, 2.51, 18.65], [-4.35, 2.51, 18.65], [-5.75, 4.94, 18.65], [-5.75, 0.0, 19.23], [-2.88, 1.66, 20.86], [-4.35, 4.13, 21.43], [-7.15, 4.13, 21.43], [-5.75, 1.7, 21.43], [-5.75, 3.32, 21.99], [-2.86, 1.71, 23.5], [-5.76, -0.02, 23.51], [-5.77, 3.34, 23.71], [-2.88, 1.67, 25.19], [-4.31, 0.82, 25.78], [-1.44, 0.83, 25.8], [-2.88, 3.32, 25.83], [-5.76, 3.4, 26.24], [-5.74, -0.0, 6.81], [-4.36, 7.42, 7.27], [-7.12, -2.5, 7.27], [-5.77, 5.04, 7.26], [-5.75, 6.64, 7.86], [-0.0, 9.95, 9.28], [-8.62, -1.65, 9.35], [-5.75, 6.62, 9.57], [-2.88, 4.98, 10.99], [-7.15, -0.81, 11.56], [-1.48, 4.17, 11.56], [-0.0, 1.62, 11.56], [-5.75, -3.32, 12.13], [-0.0, 3.32, 13.76], [-7.23, -4.17, 14.34], [-4.27, 5.79, 14.34], [-5.75, -1.62, 14.34], [-2.88, 4.98, 14.92], [-8.63, -1.66, 16.36], [-5.75, -3.32, 16.49], [-5.75, -0.0, 16.62], [-0.0, 3.32, 18.07], [-1.4, 2.51, 18.65], [-7.23, -2.47, 18.65], [0.0, 4.94, 18.65], [-8.63, -4.98, 19.23], [-5.75, -3.32, 20.86], [-7.23, -0.85, 21.43], [-1.4, 4.13, 21.43], [-0.0, 1.7, 21.43], [-8.63, -1.66, 21.99], [-5.72, -3.25, 23.63], [-0.02, 9.92, 23.51], [-8.63, -1.64, 23.7], [-5.73, 6.63, 25.33], [-7.13, -4.1, 26.33], [-4.39, 5.82, 26.36], [-5.73, -1.75, 26.33], [-8.57, -1.69, 26.21], [-8.62, 4.98, 6.81], [-7.23, 2.44, 7.27], [-1.37, 7.46, 7.27], [-0.02, 5.04, 7.26], [-8.63, 1.66, 7.86], [-2.88, 4.97, 9.28], [-2.87, -1.65, 9.35], [-8.62, 1.64, 9.57], [-5.75, 0.0, 10.99], [-1.4, -0.81, 11.56], [-4.35, -0.81, 11.56], [-2.88, 6.6, 11.56], [-8.63, 1.66, 12.13], [-2.88, -1.66, 13.76], [-1.48, 5.79, 14.34], [-7.15, 0.81, 14.34], [-0.0, 8.35, 14.34], [-5.75, 0.0, 14.92], [-2.88, -1.66, 16.36], [0.0, 6.64, 16.49], [-0.0, -0.0, 16.62], [-2.88, -1.66, 18.07], [-4.27, -2.47, 18.65], [-1.48, 7.49, 18.65], [-2.88, -0.04, 18.65], [-2.88, 4.98, 19.23], [-0.0, 6.64, 20.86], [-1.48, -0.85, 21.43], [-4.27, -0.85, 21.43], [-2.88, 6.68, 21.43], [-2.88, -1.66, 21.99], [-0.06, 6.66, 23.57], [-2.83, 4.96, 23.51], [-2.87, -1.64, 23.7], [-0.02, 6.64, 25.26], [-1.43, 5.8, 25.95], [-7.19, 0.83, 25.89], [-0.01, 8.29, 25.94], [-2.94, 8.24, 26.23], [-4.42, -0.74, 39.27], [-2.98, 6.73, 38.63], [-5.86, -3.23, 37.68], [-4.42, -0.74, 36.51], [-2.98, 6.73, 35.52], [-5.86, -3.23, 34.48], [-4.42, -0.74, 33.5], [-2.91, 6.79, 32.44], [-5.85, -3.27, 31.36], [-4.45, -0.67, 30.48], [-2.96, 6.91, 29.57], [-5.77, -3.3, 28.27], [-4.42, 4.24, 39.27], [-2.98, 1.75, 38.63], [-5.86, 1.75, 37.68], [-4.42, 4.24, 36.51], [-2.98, 1.75, 35.52], [-5.86, 1.75, 34.48], [-4.43, 4.26, 33.45], [-2.94, 1.7, 32.45], [-5.91, 1.81, 31.32], [-4.35, 4.14, 30.46], [-3.01, 1.69, 29.28], [-5.71, 0.18, 27.38], [-0.11, 1.75, 39.27], [-7.3, 4.24, 38.63], [-1.54, -0.74, 37.68], [-0.11, 1.75, 36.51], [-7.29, 4.24, 35.52], [-1.54, -0.74, 34.48], [-0.1, 1.76, 33.48], [-7.39, 4.23, 32.46], [-1.51, -0.82, 30.68], [-0.21, 1.81, 30.4], [-7.12, 4.21, 29.63], [-0.19, -0.05, 27.42], [-0.11, 6.73, 39.27], [-7.3, -0.74, 38.63], [-1.54, 4.24, 37.68], [-0.11, 6.73, 36.51], [-7.29, -0.74, 35.52], [-1.54, 4.24, 34.48], [-0.09, 6.71, 33.39], [-7.31, -0.74, 32.49], [-1.5, 4.33, 31.26], [-0.01, 6.64, 30.15], [-7.32, -0.91, 29.56], [-2.73, 4.83, 27.48]], "relaxed_positions_A": [[-2.87, 4.98, 6.81], [-1.48, 2.44, 7.27], [-4.25, 2.48, 7.27], [-2.9, 0.06, 7.26], [-2.87, 1.66, 7.86], [-5.75, -0.01, 9.28], [-5.75, 3.33, 9.35], [-2.87, 1.64, 9.57], [-0.0, 0.0, 10.99], [-4.27, 4.17, 11.56], [-7.23, 4.17, 11.56], [-5.75, 1.62, 11.56], [-2.88, 1.66, 12.13], [-5.75, 3.32, 13.76], [-4.35, 0.81, 14.34], [-1.4, 0.81, 14.34], [-2.88, 3.36, 14.34], [0.0, 0.0, 14.92], [-5.75, 3.32, 16.36], [-2.88, 1.66, 16.49], [-2.88, 4.98, 16.62], [-5.75, 3.32, 18.07], [-7.15, 2.51, 18.65], [-4.35, 2.51, 18.65], [-5.75, 4.94, 18.65], [-5.75, 0.0, 19.23], [-2.88, 1.66, 20.86], [-4.35, 4.13, 21.43], [-7.15, 4.13, 21.43], [-5.75, 1.7, 21.43], [-5.75, 3.32, 22.01], [-2.87, 1.69, 23.47], [-5.76, 0.0, 23.54], [-5.77, 3.35, 23.71], [-2.87, 1.67, 25.17], [-4.31, 0.82, 25.76], [-1.43, 0.84, 25.77], [-2.88, 3.33, 25.78], [-5.76, 3.39, 26.25], [-5.74, -0.0, 6.81], [-4.36, 7.42, 7.27], [-7.12, -2.5, 7.27], [-5.77, 5.04, 7.26], [-5.75, 6.64, 7.86], [-0.0, 9.95, 9.28], [-8.62, -1.65, 9.35], [-5.75, 6.62, 9.57], [-2.88, 4.98, 10.99], [-7.15, -0.81, 11.56], [-1.48, 4.17, 11.56], [0.0, 1.62, 11.56], [-5.75, -3.32, 12.13], [0.0, 3.32, 13.76], [-7.23, -4.17, 14.34], [-4.27, 5.79, 14.34], [-5.75, -1.62, 14.34], [-2.88, 4.98, 14.92], [-8.63, -1.66, 16.36], [-5.75, -3.32, 16.49], [-5.75, 0.0, 16.62], [0.0, 3.32, 18.07], [-1.4, 2.51, 18.65], [-7.23, -2.47, 18.65], [0.0, 4.94, 18.65], [-8.63, -4.98, 19.23], [-5.75, -3.32, 20.86], [-7.23, -0.85, 21.43], [-1.4, 4.13, 21.43], [0.0, 1.7, 21.43], [-8.62, -1.66, 22.0], [-5.75, -3.3, 23.61], [-0.01, 9.92, 23.55], [-8.6, -1.64, 23.7], [-5.74, 6.62, 25.33], [-7.13, -4.09, 26.36], [-4.39, 5.84, 26.36], [-5.74, -1.75, 26.37], [-8.57, -1.69, 26.23], [-8.62, 4.98, 6.81], [-7.23, 2.44, 7.27], [-1.37, 7.46, 7.27], [-0.02, 5.04, 7.26], [-8.63, 1.66, 7.86], [-2.88, 4.97, 9.28], [-2.87, -1.65, 9.35], [-8.62, 1.64, 9.57], [-5.75, 0.0, 10.99], [-1.4, -0.81, 11.56], [-4.35, -0.81, 11.56], [-2.88, 6.6, 11.56], [-8.63, 1.66, 12.13], [-2.88, -1.66, 13.76], [-1.48, 5.79, 14.34], [-7.15, 0.81, 14.34], [0.0, 8.35, 14.34], [-5.75, 0.0, 14.92], [-2.88, -1.66, 16.36], [0.0, 6.64, 16.49], [0.0, 0.0, 16.62], [-2.88, -1.66, 18.07], [-4.27, -2.47, 18.65], [-1.48, 7.49, 18.65], [-2.88, -0.04, 18.65], [-2.88, 4.98, 19.23], [0.0, 6.64, 20.86], [-1.48, -0.85, 21.43], [-4.27, -0.85, 21.43], [-2.88, 6.68, 21.43], [-2.88, -1.66, 22.01], [-0.03, 6.68, 23.51], [-2.85, 4.97, 23.55], [-2.88, -1.67, 23.71], [-0.01, 6.65, 25.22], [-1.43, 5.8, 25.86], [-7.18, 0.84, 25.82], [-0.03, 8.3, 25.88], [-2.94, 8.27, 26.23], [-4.42, -0.75, 39.2], [-2.98, 6.72, 38.56], [-5.86, -3.24, 37.62], [-4.42, -0.75, 36.45], [-2.98, 6.72, 35.45], [-5.86, -3.24, 34.42], [-4.42, -0.78, 33.49], [-2.95, 6.78, 32.42], [-5.84, -3.28, 31.37], [-4.43, -0.62, 30.49], [-2.97, 6.95, 29.51], [-5.77, -3.3, 28.28], [-4.42, 4.23, 39.2], [-2.98, 1.74, 38.56], [-5.86, 1.74, 37.62], [-4.42, 4.23, 36.45], [-2.98, 1.74, 35.45], [-5.86, 1.74, 34.42], [-4.45, 4.27, 33.4], [-2.93, 1.68, 32.43], [-5.96, 1.83, 31.28], [-4.29, 4.08, 30.42], [-2.96, 1.66, 29.18], [-5.74, 0.2, 27.43], [-0.11, 1.74, 39.2], [-7.3, 4.23, 38.56], [-1.54, -0.75, 37.62], [-0.11, 1.74, 36.45], [-7.29, 4.23, 35.45], [-1.55, -0.75, 34.42], [-0.08, 1.77, 33.46], [-7.39, 4.26, 32.44], [-1.51, -0.85, 30.73], [-0.23, 1.78, 30.43], [-7.08, 4.1, 29.6], [-0.21, -0.06, 27.48], [-0.11, 6.72, 39.2], [-7.3, -0.75, 38.56], [-1.54, 4.23, 37.62], [-0.11, 6.72, 36.45], [-7.29, -0.75, 35.45], [-1.55, 4.23, 34.42], [-0.09, 6.69, 33.34], [-7.27, -0.76, 32.46], [-1.44, 4.31, 31.3], [-0.05, 6.63, 30.12], [-7.39, -0.9, 29.53], [-2.71, 4.86, 27.48]], "largest_force_eV_per_A": 0.048}, "notes_on_the_results": {"warnings": ["The Fermi level has reached r²SCAN's own conduction band, whose carriers hold it back, so the barriers are less sure. The edges are read just behind the relaxed atoms.", "The joined cell has rearranged, moving an atom of Tb in TbZn by 1.7 Å, and another search could end elsewhere.", "The crystals have begun to react or mix, and the values include that. These atoms have lost at least half of their shortest bonds to their own crystal, and are bonded to the other: 2 Tb of TbZn (from Zn to O)."]}, "run_times": ["structure search with the learned potential PET-MAD and D3 (165 atoms): 382 s on 16 vCPUs (Intel Xeon).", "r²SCAN+rVV10 potentials and edges of a bulk crystal in our DFT code (13 atoms): 6 s on 16 vCPUs (AMD EPYC).", "HSE06 band edges of a bulk crystal in our DFT code (13 atoms): 21 s on 16 vCPUs (AMD EPYC).", "r²SCAN+rVV10 relaxation of a slab in our DFT code, 5 runs (48 to 165 atoms): 51 to 1,110 s each on 16 vCPUs (Intel Xeon).", "r²SCAN+rVV10 single point of a slab in our DFT code, 2 runs (165 atoms): 294 to 373 s each on 60 vCPUs (Intel Xeon).", "r²SCAN+rVV10 single point of a slab in our DFT code, 3 runs (48 to 117 atoms): 36 to 204 s each on 16 vCPUs (Intel Xeon)."]}